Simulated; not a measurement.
{"property": "local vibrational modes of a defect", "host": "rhombohedral LaAlO₃", "formula": "LaAlO3", "defect": "N on a site of O paired with a vacancy of O", "symbol": "N_O–v_O", "charge": "+3", "space_group_of_the_host": "R-3c", "series": ["Local modes of N on a site of O paired with another defect, in rhombohedral LaAlO₃", "Local modes of N_O–v_O in rhombohedral LaAlO₃, by charge", "Local modes of N_O–v_O(+3) across hosts"], "method": "Every value is calculated by DFT, and not measured, in the plane-wave PAW program VASP 6.6.1, and is in the meta-GGA r²SCAN unless it's under another method's name. The cell has 80 sites, on the lattice of r²SCAN in our DFT code, with one mean-value k-point, a cutoff of 500 eV and the PAW files Al, La_GW, N_GW_new and O_GW_new. Its charge has a uniform background, and its forces no correction for that. Each run began with a rough one in PBEsol, from neutral atoms, whose mismatch in charge can set off a BRMIX warning there. The form and spin that it starts from were the lowest at this charge in HSE06, in a search of many sites, shapes and spins in our DFT code, on an earlier build, in which this charge is stable for some Fermi levels. That leaves out states whose carrier spreads into the host's bands. Such a search misses a lower form in about 4% of cases. r²SCAN relaxed that start, and moved the light atom (N#1) by ±0.02 Å along three axes. The other force constants began as the perfect supercell's in r²SCAN, with guessed springs for new bonds. Those that a local mode needs were then calculated, by further moves along it, until at least 95% of it lay along calculated moves. That analysis is by our own code. To compare methods, the screened hybrid HSE06 and the GGAs PBEsol and RPBE were each set to relax the defect in that cell, and to move it there along the highest of those modes, up to three (only the highest of a degenerate set), allowing for a small change in their shape. All keep that one lattice. Each method's own would change its values. There is no dispersion term, spin–orbit coupling, temperature or zero-point expansion of the lattice.", "lab_check": "For modes of heavier atoms, r²SCAN passed a check against 45 measured lines in semiconductors, with none in an oxide. It found no mode for one. Its harmonic values of the rest were 2.0% off on average and 9% at worst, and its changes between defects in one host were 8% off, with the right sign in 269 of the 270 that were over 3%. HSE06 was about 2% off, and PBEsol and RPBE 3 to 4% too low. Over both H and heavier atoms, 45 isotope shifts were 4.6% off. Most of the measured lines were read in abstracts, reviews and tables, and no mode in a gap of the host's bands was among them.", "known_error": "In 95 defects in oxides, nitrides and other crystals with wide gaps, a cell of about twice this size changed local modes by 0.5% on average and 2.6% at most, but for one that relaxed otherwise. A 2×2×2 k-mesh changed those of about 120 defects by 0.2% on average and 3% at most. Harder PAW files at 950 eV changed 115 defects' modes by 0.5% on average and 7% at most. Moving every atom changed three defects' by at most 0.2%. A mode near a band's edge can count as local in one cell and not in another, and one can be missed if it's weakly localised, above all in a gap, or if it lies mostly on a displaced neighbour. Under 1,000 cm⁻¹ HSE06's values, which come from its forces, are now and then rough. ", "definitions": "A local mode here lies outside the perfect crystal's phonon bands (over 1% above their top, or in a gap and 2.5% clear of them), and has at least 30% of its kinetic energy on the light atoms and their neighbours. The defect's other atoms may have modes of their own, which are given apart, and only where they were calculated and lie over 2% above the bands. The point group is that of the atoms within about 3 Å of the defect, to 0.05 Å. Modes that it makes degenerate are given as one, at their mean, since the cell's shape and its k-points can split them, and can lower the point group too. Wavenumbers are harmonic unless they're called anharmonic, and are for each element's commonest isotope. Whether a mode shows in infrared absorption or Raman scattering isn't calculated. A light atom's force constants and own wavenumbers are with every other atom held, along its three principal axes, and aren't lines of a spectrum. Its quartiles are those of the wavenumbers among which its kinetic energy along that axis is shared once all atoms move. Inside the host's bands these are rough, since they rest mostly on the perfect crystal's force constants, and are no sharp lines. A small v is a vacancy.", "structure_in_r²SCAN": {"shape": "One N lies 0.51 Å from a 6-fold site of O, with 1 O at 1.63 Å, 2 Al at 1.86 to 2.22 Å and 4 La at 2.56 to 3.06 Å. A 6-fold site of O is empty, 2.29 Å from the N. Of the host's other atoms, these have drawn apart: O–Al from 1.90 to 2.58 Å.", "point_group": "C1", "atoms_Å": {"N#1": "0.000 0.000 0.000", "O#2": "0.654 0.540 1.391", "Al#3": "0.971 -1.238 1.000", "Al#4": "-1.677 0.729 -1.262", "La#5": "0.983 2.350 -0.234", "La#6": "-1.752 0.662 2.023", "La#7": "1.001 -0.923 -2.440", "La#8": "-1.720 -2.524 -0.160", "O#9": "1.242 -2.434 -0.264", "O#10": "2.478 -1.440 1.918"}, "largest_force_left_eV/Å": 0.005}, "electrons_in_r²SCAN": {"net_spin_μB": 0, "least_gap_within_one_spin_at_the_k_point_eV": 3.46, "energies_of_other_net_spins_above_it_unrelaxed_eV": {"2 μB": 2.78}}, "top_of_the_host's_phonon_bands_in_r²SCAN": "767 cm⁻¹, from the force constants of a perfect cell of 160 sites. Those lack the long-range field of the longest longitudinal optical waves, which may lie higher, or in a gap. Without that field a gap among the optical bands can also close, and a mode in it then isn't listed.", "local_modes": [{"r²SCAN_wavenumber_cm⁻¹": 800, "degeneracy": 1, "lies": "4% above the host's phonon bands, but so near them that the longest longitudinal optical waves, which the cell lacks, may reach it", "motion": "It mainly stretches Al#3–N#1.", "shares_of_its_kinetic_energy": {"Al#3": 0.23, "N#1": 0.22, "O#10": 0.14, "O#9": 0.14, "O#2": 0.02}, "moves_for_a_longest_of_1": {"N#1": "-0.55 0.58 -0.60", "O#2": "0.06 0.24 0.18", "Al#3": "0.44 -0.24 0.53", "O#9": "0.06 -0.54 -0.51", "O#10": "-0.62 0.17 -0.39"}, "changes_of_bonds_with_those_moves": {"N#1–O#2": 0.8, "N#1–Al#3": 1.66, "N#1–Al#4": -0.92, "N#1–La#5": -0.38, "N#1–La#7": -0.13, "N#1–La#8": 0.15}, "direction_of_N#1's_move": "53° from the c axis", "isotopes_in_r²SCAN": [{"change": "¹⁵N in place of ¹⁴N at N#1", "wavenumber_cm⁻¹": 795, "shift_cm⁻¹": -5.3}], "by_method_cm⁻¹": {"r²SCAN": 800, "HSE06": 801, "PBEsol": 777, "RPBE": 789}, "methods'_range_as_%_of_their_mean": 3.0}], "modes_above_the_bands_on_the_defect's_other_atoms": [{"r²SCAN_wavenumber_cm⁻¹": 862, "atom_with_the_largest_share": "O (58%), 2.8 Å from the nearest light atom, with Al at 1.75 Å, Al at 1.87 Å, La at 2.52 Å, La at 2.70 Å and La at 2.77 Å"}, {"r²SCAN_wavenumber_cm⁻¹": 846, "atom_with_the_largest_share": "O (32%), 5.8 Å from the nearest light atom, with Al at 1.76 Å, Al at 1.87 Å, La at 2.56 Å, La at 2.71 Å and La at 2.71 Å"}, {"r²SCAN_wavenumber_cm⁻¹": 832, "atom_with_the_largest_share": "O (45%), 2.7 Å from the nearest light atom, with Al at 1.76 Å, Al at 1.89 Å, La at 2.55 Å, La at 2.66 Å and La at 2.88 Å"}], "light_atoms_in_r²SCAN": [{"atom": "N#1", "neighbours_Å": {"O#2": 1.629, "Al#3": 1.864, "Al#4": 2.222, "La#5": 2.558, "La#6": 2.757, "La#7": 2.794, "La#8": 3.058}, "principal_axes": [{"axis": "-0.49 0.65 -0.58", "force_constant_eV/Å²": 21.4, "own_wavenumber_cm⁻¹": 645, "quartiles_cm⁻¹": [490, 690, 800]}, {"axis": "0.01 -0.66 -0.75", "force_constant_eV/Å²": 12.2, "own_wavenumber_cm⁻¹": 488, "quartiles_cm⁻¹": [240, 530, 600]}, {"axis": "0.87 0.37 -0.32", "force_constant_eV/Å²": 4.45, "own_wavenumber_cm⁻¹": 294, "quartiles_cm⁻¹": [200, 250, 330]}]}], "bonds_by_method_Å": {"N#1–O#2": {"r²SCAN": 1.629, "HSE06": 1.578, "PBEsol": 1.6, "RPBE": 1.643}}, "host_crystal": {"primitive_cell_Å": ["-2.6844 1.5498 4.3704", "-2.6844 -1.5498 -4.3704", "0.0000 -3.0997 4.3704"], "supercell_matrices": {"80 sites": [[0, 0, 2], [2, 0, 0], [0, 2, 0]]}}, "run_times": ["r²SCAN relaxation, force constants and local modes, in VASP, in the small cell (79 atoms): 6,726 s on 16 vCPUs (Intel Xeon).", "HSE06 relaxation and displacements, in VASP, in the small cell (79 atoms): 4,431 s on 32 vCPUs (AMD EPYC).", "PBEsol relaxation and displacements, in VASP, in the small cell (79 atoms): 1,463 s on 16 vCPUs (AMD EPYC).", "RPBE relaxation and displacements, in VASP, in the small cell (79 atoms): 1,269 s on 16 vCPUs (Intel Xeon).", "r²SCAN single point at another spin, in VASP, in the small cell (79 atoms): 385 s on 16 vCPUs (Intel Xeon)."]}